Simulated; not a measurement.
{"material": "P6₃/mmc Ti₂AlN(0001) on C2/m Ga₄GeO₈(20-1)", "family": "metals on semiconductors and insulators", "design": {"substrate": "Ga4GeO8", "film": "Ti2AlN", "fit": 1}, "method": "One abrupt interface between two stoichiometric slabs in vacuum, at 0 K, with the film strained to the substrate. Indices are on the axes of each space group's standard setting. Each crystal was relaxed beforehand in r²SCAN+rVV10 in VASP. The learned potential PET-MAD ranked its faces and endings, and with D3 chose the arrangement, and but for magnetic metals and some other magnets set the film's thinning and inner displacements and each slab's far face, which DFT holds as they are. r²SCAN+rVV10 in our DFT code (PAW, 480 eV, dipole correction) relaxed up to 6 Å on each side of the interface, and the same atoms of each slab alone, for up to three pairs of endings. The values are those of the pair with the highest work of separation less the cost of its two cuts, which is the potential's less what the bare slabs gain in DFT. Band edges are those of the unstrained bulk crystals in HSE06, plus any spin–orbit shift from r²SCAN in VASP, lined up by the atoms' potentials in each slab's middle, and followed to the interface along any field there.", "check_against_measurements": {"summary": "The barriers were compared with published measurements on 249 pairs, whatever face was measured and with a pair's two barriers related by its measured gap, and were 0.45 eV off for electrons and 0.53 for holes (root mean square), with the largest misses on wide gaps. Their differences between two substrates under one metal beat predicting none, though for electrons only narrowly without the gaps of over 5 eV, but those between two metals on one substrate didn't: they were 0.44 eV off against 0.38, though 70% of those measured at 0.2 eV or more had the right sign. The works were compared with those of 62 pairs, mostly from liquid drops on ceramics or glass and then raised by 28% (the median by which the solid metals' calculated surface energies exceed their liquids' measured surface tensions), and were 0.76 J/m² too high on average, most of all on nitrides, SiC and diamond, and their differences were worse than predicting none (1.04 against 0.54 J/m²). The dipole is unchecked. Where two metals' barriers were calculated to differ by 0.65 eV or more, the measured difference was typically a third of that, so a ranking of metals is the calculation's, and may not hold in real contacts. The 25 electron barriers that were calculated at 0.6 eV or less, with 1.5 eV or more for holes, were 0.5 eV too low on average. About a fifth of the library was added after this comparison: most of its magnets, ordered alloys and semimetals, every crystal of over 24 atoms, and those with Pr, Nd or a noble gas. Eleven electron barriers with those metals, seven of them Cr's, were then 0.77 eV off, or 0.43 without Cr on BN, which was 2.2 eV too low. Three more were stopped unfinished.", "properties": {"electron barrier": {"bar": "missed, with an error in a change of substrate of 0.63 eV, against a bar of 0.40 and 1.31 for predicting no change", "least_change_taken_as_resolved": "0.65 eV"}, "hole barrier": {"bar": "missed, with an error in a change of substrate of 0.80 eV, against a bar of 0.40 and 1.71 for predicting no change", "least_change_taken_as_resolved": "0.8 eV"}}, "failed": {"a barrier's change between two metals on one substrate": "an error of 0.44 eV, against a bar of 0.40 and 0.38 for predicting no change", "work of separation": "an error in a change of 1.04 J/m², against a bar of 0.45 and 0.54 for predicting no change"}}, "known_limit": "Against measurements of liquid metals on crystals with a gap, this method's works of separation did worse than predicting no change. They are those of ideal, clean faces, and can be many times the measured ones, above all on diamond, SiC and nitrides. Our DFT code often warns that a k-mesh, which is shifted off Γ, lacks the crystal's symmetry. For 107 bulk crystals with that warning, the HSE06 gaps were within 0.1 eV of VASP's. Its effect on the slabs is untested.", "warnings": ["Nothing tests how far the two crystals would react in time, or whether this interface could be grown. Other faces, endings or oxygen contents can give very different values."], "caution": "Some of these results are doubtful; see the notes after them.", "substrate": {"formula": "Ga4GeO8", "space_group": "C2/m", "lattice_lengths_A": [12.183, 3.007, 9.402], "face": "(20-1)", "cells_in_the_ending": 1, "outer_planes_before_relaxing": "O, Ga at 1.0 Å, GaO₂ at 2.2 Å, O at 2.6 Å", "on_the_relaxed_bare_face": "each element's outermost atom lies at a depth of 0.0 Å for O, 0.9 Å for Ga and 3.1 Å for Ge", "hse06_gap_eV": 4.25, "r2scan_rvv10_gap_without_spin_orbit_coupling_eV": 3.02, "spin_orbit_coupling_included": true, "bare_ionisation_energy_eV": 10.05, "bare_electron_affinity_eV": 5.8}, "film": {"formula": "Ti2AlN", "space_group": "P6_3/mmc", "lattice_lengths_A": [2.975, 2.975, 13.605], "face": "(0001)", "cells_in_the_ending": 1, "outer_planes_before_relaxing": "Ti, N at 1.2 Å, Ti at 2.3 Å", "on_the_relaxed_bare_face": "each element's outermost atom lies at a depth of 0.0 Å for Ti, 1.1 Å for N and 4.5 Å for Al", "note": "The lattice lengths are the unstrained crystal's, and the bare levels the strained film's.", "bare_work_function_eV": 4.89}, "fit": "3 cells of Ti₂AlN(0001) on 1 of Ga₄GeO₈(20-1), with [11-20] along [010], in 23.2 Å² and 63 atoms; the film is strained by +1.1% and −0.1% in the plane and −0.2% along its normal", "values": {"electron_barrier_eV": 0.49, "hole_barrier_eV": 3.76, "work_of_separation_J_per_m2": 3.62, "shortest_distance_across_A": 1.92, "interface_dipole_eV": -1.4}, "standard_errors": {}, "definitions": {"electron_barrier_eV": "The substrate's conduction edge less the Fermi level.", "hole_barrier_eV": "The Fermi level less the substrate's valence edge.", "work_of_separation_J_per_m2": "The energy to part the interface into two relaxed slabs, with the film still strained.", "shortest_distance_across_A": "The shortest distance between an atom of the substrate and one of the film.", "interface_dipole_eV": "How far joining raises the film's levels against the substrate's, from where a common vacuum level puts them."}, "search": ["the learned potential PET-MAD, with D3's dispersion, relaxed 32 placings of 2 pairs of endings, and has a work of separation of 3.93 J/m² for this one", "Ga₄GeO₈ ends, before relaxing and in one cell of its face, in O, Ga at 1.0 Å, GaO₂ at 2.2 Å, O at 2.6 Å", "Ti₂AlN ends, before relaxing and in one cell of its face, in Ti, N at 1.2 Å, Ti at 2.3 Å"], "other_endings": [], "bonding": "shortest distance across 1.92 Å (Ti–O, the film's atom first); contacts within 1.17 times their covalent radii and 0.7 Å of both atoms' shortest: Ti–O 12.9 per nm² at 1.92–2.00 Å, Ti–Ga 8.6 per nm² at 2.68 Å", "structure": {"cell_A": [[3.007, 0.0, 0.0], [-1.504, 7.718, 0.0], [0.0, 0.0, 44.8]], "symbols": "O Ga O O Ga O Ge O Ga O O Ga O O Ga O O Ga O Ge O Ga O O Ga O O Ga O O Ga O Ge O Ga O O Ga O Al Ti N Ti Al Ti N Ti Al Ti N Ti Al Ti N Ti Al Ti N Ti Al Ti N Ti", "substrate_atoms": 39, "positions_from_the_learned_potential_A": [[-0.0, 1.1, 6.8], [1.5, 0.91, 7.68], [-0.0, 7.09, 8.83], [1.5, 2.36, 9.03], [-0.0, 3.65, 9.26], [1.5, 4.85, 9.15], [1.5, 6.59, 9.89], [-0.0, 0.54, 10.72], [1.5, 1.66, 10.98], [0.0, 3.11, 11.12], [-0.0, 6.04, 11.06], [0.0, 4.63, 12.23], [1.5, 1.54, 12.92], [1.5, 4.57, 13.25], [0.0, 1.45, 13.95], [1.5, 7.62, 14.96], [-0.0, 2.94, 15.08], [1.5, 4.31, 15.18], [-0.0, 5.46, 15.5], [0.0, 7.18, 16.12], [1.5, 1.19, 16.74], [-0.0, 2.34, 17.06], [1.5, 3.71, 17.16], [1.5, 6.74, 17.28], [1.5, 5.2, 18.29], [0.0, 2.07, 18.99], [0.0, 5.11, 19.32], [1.5, 1.98, 19.99], [1.5, 0.53, 21.13], [1.5, 3.51, 21.12], [-0.0, 4.94, 21.23], [1.5, 6.05, 21.56], [0.0, 0.01, 22.3], [0.0, 1.77, 22.96], [1.51, 2.95, 22.97], [0.0, 4.26, 23.27], [0.0, 7.23, 23.4], [0.01, 5.72, 24.59], [0.0, 1.41, 25.66], [0.01, 6.44, 38.0], [1.51, 5.6, 35.77], [0.0, 4.74, 34.6], [0.0, 6.46, 33.45], [1.5, 5.6, 31.25], [-0.0, 6.48, 29.04], [-0.0, 4.74, 27.94], [1.5, 5.57, 26.8], [0.01, 1.3, 38.0], [1.51, 0.45, 35.77], [1.51, 7.31, 34.6], [0.0, 1.31, 33.45], [1.5, 0.46, 31.25], [-0.0, 1.28, 29.03], [1.5, 7.32, 27.84], [1.5, 0.52, 26.63], [1.52, 3.87, 38.0], [0.0, 3.02, 35.77], [1.51, 2.17, 34.6], [1.5, 3.88, 33.45], [-0.0, 3.03, 31.25], [1.5, 3.88, 29.04], [1.5, 2.16, 27.89], [0.0, 2.99, 26.74]], "relaxed_positions_A": [[-0.0, 1.1, 6.8], [1.5, 0.91, 7.68], [-0.0, 7.09, 8.83], [1.5, 2.36, 9.03], [-0.0, 3.65, 9.26], [1.5, 4.85, 9.15], [1.5, 6.59, 9.89], [-0.0, 0.54, 10.72], [1.5, 1.66, 10.98], [0.0, 3.11, 11.12], [-0.0, 6.04, 11.06], [0.0, 4.63, 12.23], [1.5, 1.54, 12.92], [1.5, 4.57, 13.25], [0.0, 1.45, 13.95], [1.5, 7.62, 14.96], [0.0, 2.94, 15.08], [1.5, 4.31, 15.18], [0.0, 5.46, 15.5], [0.0, 7.18, 16.12], [1.5, 1.19, 16.74], [0.0, 2.34, 17.06], [1.5, 3.71, 17.16], [1.5, 6.74, 17.28], [1.5, 5.2, 18.29], [0.0, 2.07, 18.99], [0.0, 5.11, 19.32], [1.5, 1.98, 20.01], [1.5, 0.53, 21.13], [1.5, 3.51, 21.11], [0.0, 4.94, 21.25], [1.5, 6.06, 21.52], [-0.0, 0.02, 22.3], [-0.0, 1.78, 22.93], [1.5, 2.97, 22.98], [-0.0, 4.27, 23.22], [-0.0, 7.24, 23.4], [-0.0, 5.7, 24.61], [-0.0, 1.41, 25.66], [0.01, 6.45, 38.04], [1.51, 5.6, 35.82], [0.01, 4.74, 34.65], [0.0, 6.46, 33.5], [1.51, 5.61, 31.29], [0.0, 6.47, 29.06], [0.0, 4.75, 27.94], [1.5, 5.57, 26.82], [0.01, 1.3, 38.04], [1.51, 0.46, 35.82], [1.51, 7.32, 34.65], [0.0, 1.32, 33.5], [1.51, 0.46, 31.29], [0.0, 1.29, 29.06], [1.51, 7.32, 27.85], [1.51, 0.53, 26.63], [1.52, 3.87, 38.04], [0.01, 3.03, 35.82], [1.51, 2.17, 34.65], [1.51, 3.89, 33.5], [0.0, 3.04, 31.29], [1.51, 3.89, 29.08], [1.5, 2.15, 27.9], [-0.0, 2.99, 26.76]], "largest_force_eV_per_A": 0.067}, "notes_on_the_results": {"warnings": ["The joined cell has rearranged, moving an atom of O in Ga₄GeO₈ by 3.5 Å, and another search could end elsewhere.", "The crystals have begun to react or mix, and the values include that. These atoms have lost at least half of their shortest bonds to their own crystal, and are bonded to the other: 1 Ga of Ga₄GeO₈ (from O to Ti) and 1 O of Ga₄GeO₈ (from Ga to Ti)."]}, "run_times": ["structure search with the learned potential PET-MAD and D3 (63 atoms): 155 s on 16 vCPUs (Intel Xeon).", "r²SCAN+rVV10 potentials and edges of a bulk crystal in our DFT code (13 atoms): 10 s on 16 vCPUs (Intel Xeon).", "HSE06 band edges of a bulk crystal in our DFT code (13 atoms): 13 s on 16 vCPUs (Intel Xeon).", "r²SCAN+rVV10 relaxation of a slab in our DFT code, 3 runs (24 to 63 atoms): 28 to 118 s each on 16 vCPUs (AMD EPYC, Intel Xeon).", "r²SCAN+rVV10 single point of a slab in our DFT code, 3 runs (24 to 63 atoms): 31 to 83 s each on 16 vCPUs (AMD EPYC, Intel Xeon)."]}